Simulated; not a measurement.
{"series": "Single impacts of an atom at 5 eV on a monolayer of WS₂, along the normal, aimed at point 1 of an evenly scattered sequence", "what_changes": "the projectile", "about": "These values are gathered from the members' own records, and the series may have further members that aren't given here. A pair of members is compared in the methods that have both. The methods disagree on it if two put it in opposite orders, each by more than any stated margin, and it's otherwise too close to tell if one is within that margin. Signs are counted likewise. A percentage is null where the mean size is within the margin. Agreement between methods doesn't show that they're right.", "quantities": [{"quantity": "the share of its energy that the projectile takes away, in %", "methods_and_checks": ["Each value is from one trajectory of a neutral atom into a slab at rest, by Born–Oppenheimer dynamics in VASP in the functional that is named. It hasn't been checked against measurements. The periodic cells are small, which can change what leaves and the damage. Such cells were tested against much larger ones with Ar, on a learned potential. Where either cell lost an atom off its top, both lost as many in about 70%. The counts of broken bonds differed by 28% of their mean. Bonds are judged by distance."], "members": [{"member": "H", "note": "In r²SCAN: The H is reflected, and keeps 4.68 eV (93.6% of its energy). Nothing else leaves within 96 fs. No bond is left broken or new.", "r²SCAN": 93.6}, {"member": "F", "note": "In r²SCAN: The F is reflected, and keeps 0.56 eV (11.1% of its energy). Nothing else leaves within 593 fs. No bond is left broken or new. Its own record lists a doubt.", "r²SCAN": 11.1}, {"member": "Cl", "note": "In r²SCAN: The Cl is reflected, and keeps 1.33 eV (26.7% of its energy). Nothing else leaves within 420 fs. No bond is left broken or new.", "r²SCAN": 26.7, "PBEsol": 15.5, "RPBE": 26.7}]}, {"quantity": "the projectile's greatest depth beneath the host's highest atom, in Å", "methods_and_checks": ["Each value is from one trajectory of a neutral atom into a slab at rest, by Born–Oppenheimer dynamics in VASP in the functional that is named. It hasn't been checked against measurements."], "members": [{"member": "H", "r²SCAN": -0.77}, {"member": "F", "note": "Its own record lists a doubt.", "r²SCAN": -1.06}, {"member": "Cl", "r²SCAN": -1.33, "PBEsol": -1.31, "RPBE": -1.34}]}, {"quantity": "the greatest kinetic energy of any of the slab's atoms, in eV", "methods_and_checks": ["Each value is from one trajectory of a neutral atom into a slab at rest, by Born–Oppenheimer dynamics in VASP in the functional that is named. It hasn't been checked against measurements."], "members": [{"member": "H", "r²SCAN": 0.31}, {"member": "F", "note": "Its own record lists a doubt.", "r²SCAN": 3.62}, {"member": "Cl", "r²SCAN": 2.16, "PBEsol": 2.6, "RPBE": 2.07}]}, {"quantity": "the potential energy at the step with the greatest force on the projectile, in eV", "methods_and_checks": ["Single points in VASP on structures from one r²SCAN trajectory for each member, counted from the slab at rest and the projectile far away. All the methods share those structures, and what an impact leaves is partly chance, so their agreement doesn't make a jump between members a trend. No such energy has been checked against a measurement."], "members": [{"member": "H", "r²SCAN": 3.53, "r²SCAN+rVV10": 3.5, "PBEsol": 3.48, "RPBE": 3.75}, {"member": "F", "note": "Its own record lists a doubt.", "r²SCAN": 2.33, "r²SCAN+rVV10": 2.25, "PBEsol": 1.74, "RPBE": 2.79}, {"member": "Cl", "r²SCAN": 2.41, "r²SCAN+rVV10": 2.24, "PBEsol": 1.82, "RPBE": 2.86}], "agreement": {"margin": 0.2, "all methods": {"on_each_member's_sign": {"agree": 3, "disagree": 0}, "on_each_pair's_order": {"agree": 2, "disagree": 0, "too_close_to_tell": 1}}, "r²SCAN+rVV10 against r²SCAN": {"on_each_member's_sign": {"agree": 3, "disagree": 0}, "on_each_pair's_order": {"agree": 2, "disagree": 0, "too_close_to_tell": 1}, "mean_difference": -0.0933, "mean_absolute_difference_as_percent_of_the_mean_size": 3.4, "mean_absolute_difference_in_changes_between_members_as_percent_of_their_mean_size": 11.7}, "PBEsol against r²SCAN": {"on_each_member's_sign": {"agree": 3, "disagree": 0}, "on_each_pair's_order": {"agree": 2, "disagree": 0, "too_close_to_tell": 1}, "mean_difference": -0.41, "mean_absolute_difference_as_percent_of_the_mean_size": 14.9, "mean_absolute_difference_in_changes_between_members_as_percent_of_their_mean_size": 45.0}, "RPBE against r²SCAN": {"on_each_member's_sign": {"agree": 3, "disagree": 0}, "on_each_pair's_order": {"agree": 2, "disagree": 0, "too_close_to_tell": 1}, "mean_difference": 0.377, "mean_absolute_difference_as_percent_of_the_mean_size": 13.7, "mean_absolute_difference_in_changes_between_members_as_percent_of_their_mean_size": 20.0}}}]}